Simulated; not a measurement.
{"series": "The 180° wall on (21-30), an IDB* with a kink every 2½ cells, whose step moves those kinks, in AlN with about 42% of its Al replaced, in arrangement 3", "what_changes": "the guests", "about": "These values are gathered from the members' own records, and the series may have further members that aren't given here. A pair of members is compared in the methods that have both. The methods disagree on it if two put it in opposite orders, each by more than any stated margin, and it's otherwise too close to tell if one is within that margin. Signs are counted likewise. A percentage is null where the mean size is within the margin. Agreement between methods doesn't show that they're right.", "quantities": [{"quantity": "the wall's energy, in mJ/m²", "methods_and_checks": ["Plane-wave PAW DFT at 0 K in the DFT code. The structures are r²SCAN+rVV10's, and the other methods are single points on those, scaled to their own lattices. No directly measured wall energy was found to check these against."], "members": [{"member": "Ga", "r²SCAN+rVV10": 342.0, "r²SCAN": 326.0, "PBEsol": 327.0, "LDA": 349.0, "HSE06": 324.0}, {"member": "Sc", "r²SCAN+rVV10": 168.0, "r²SCAN": 163.0, "PBEsol": 159.0, "LDA": 167.0, "HSE06": 159.0}, {"member": "Y", "note": "As those two cells relaxed, 2 of their 108 rows moved by over a third of a reversal, so the walls aren't all flat.", "r²SCAN+rVV10": 72.0, "r²SCAN": 70.0, "PBEsol": 71.0, "LDA": 73.0, "HSE06": 66.0}], "agreement": {"margin": 10.0, "all methods": {"on_each_member's_sign": {"agree": 3, "disagree": 0}, "on_each_pair's_order": {"agree": 3, "disagree": 0}}, "r²SCAN against r²SCAN+rVV10": {"on_each_member's_sign": {"agree": 3, "disagree": 0}, "on_each_pair's_order": {"agree": 3, "disagree": 0}, "mean_difference": -7.67, "mean_absolute_difference_as_percent_of_the_mean_size": 4.0, "mean_absolute_difference_in_changes_between_members_as_percent_of_their_mean_size": 5.2}, "PBEsol against r²SCAN+rVV10": {"on_each_member's_sign": {"agree": 3, "disagree": 0}, "on_each_pair's_order": {"agree": 3, "disagree": 0}, "mean_difference": -8.33, "mean_absolute_difference_as_percent_of_the_mean_size": 4.3, "mean_absolute_difference_in_changes_between_members_as_percent_of_their_mean_size": 5.2}, "LDA against r²SCAN+rVV10": {"on_each_member's_sign": {"agree": 3, "disagree": 0}, "on_each_pair's_order": {"agree": 3, "disagree": 0}, "mean_difference": 2.33, "mean_absolute_difference_as_percent_of_the_mean_size": 1.5, "mean_absolute_difference_in_changes_between_members_as_percent_of_their_mean_size": 3.0}, "HSE06 against r²SCAN+rVV10": {"on_each_member's_sign": {"agree": 3, "disagree": 0}, "on_each_pair's_order": {"agree": 3, "disagree": 0}, "mean_difference": -11.0, "mean_absolute_difference_as_percent_of_the_mean_size": 5.7, "mean_absolute_difference_in_changes_between_members_as_percent_of_their_mean_size": 4.4}}}]}